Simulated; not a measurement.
{"film": "amorphous In–Ga oxide (In:Ga = 1:5)", "defect": "an added N₂ molecule", "series": "N₂ molecules in amorphous In–Ga oxide (In:Ga = 1:5), from site to site", "method": "Plane-wave PAW DFT in our DFT code, at the one k-point (¼, ¼, ¼) and at the film's own fixed lattice. r²SCAN found the structures, with the middle of a smooth cutoff at 330 eV in the searches and then at 540 eV. HSE06, DD-PBE0 and HISS are single points at those structures, at 510 eV. DD-PBE0 has 1/ε∞ = 0.298 of exact exchange, by the film's calculated ε∞, and HISS is a double range-separated hybrid. An even number of electrons was relaxed without spin, and then tested for a lower magnetic state in r²SCAN, but not in the hybrids. \"HSE06, relaxed\" is no single point, but has each structure converged again in HSE06. At each charge DFT relaxed starting structures about the site. Where a first round of those gave a form of the wanted sort, with an even number of electrons, a learned potential proposed more. The lowest form of that sort was taken, which needn't be the lowest in the cell. Where hops were searched, it then settled, step by step, into any lower minimum that it reaches with its charge kept, either over less than 0.2 eV or, if that minimum is no hop away, by a way no higher than its lowest hop. The film wasn't annealed about it. Only whole, neutral N₂ was searched. The first starts lay within about 3.5 Å of the chosen O, and were followed wherever they relaxed to. No dispersion correction was added, which would lower a molecule's energy in the film. Its turning and rattling are treated as harmonic vibrations, which is crude in a wide void. A formation energy counts from the free molecule at rest. The edges are from a 2×2×2 mesh through Γ. Electrons that spread over more than a quarter of the atoms are the band's, and give no value. Atoms' charges and spins, lengths and harmonic wavenumbers are r²SCAN's, the last with all but the defect's own atoms held. A free energy adds the ideal gases, those atoms' modes and an O₂'s spin states, less the chosen O's three modes for each O of the film that those atoms include or replace, and no other change in the film's vibrations or edges. To see whether the glass itself had relaxed, each of r²SCAN's forms was undone and relaxed, which can miss a gain. A form one hop away wasn't, and may include one. It's the end of a hop that was recorded, and others may end lower. In, Ga and Zn count as bonded to O, F or N within 2.65, 2.35 and 2.5 Å, and to Cl within 0.35 more. Two anions are bonded within 2.1 Å, or 2.3 with Cl. A metal's count of O leaves out an added O₂. Its bond to O is broken or made if it passes that length by 0.15 Å on both sides. Coordinates are in Å from the middle of the defect's anions, or from the O that has most of a lone hole, as are a form's distances to the chosen site and to other forms. The film's change leaves out any atom that is added or taken out, with its bonds.", "film's_making": "The film is modelled by 8 cubic, periodic and stoichiometric cells of 180 atoms, with no surface and no hydrogen of their own. A learned potential cooled each from a melt, at 10 K/ps from 1,900 to 700 K, at no pressure. r²SCAN relaxed the cells to zero pressure, though a cube keeps a shear stress of about 1 GPa, and aged them: it put a vacancy (neutral, and +2) or a proton at each O, or a hydride beside each metal atom, relaxed, undid that and relaxed again, and kept any form that was over 0.04 eV lower with no O–O or metal–metal bond. A wider search can still find lower ones. A sputtered or ALD film isn't made so, and its structure may differ.", "known_errors": "At 30 sites of ten such defects in three compositions, r²SCAN's search was repeated with up to twice the starts and other random shakes. Of their 55 forms, 51 kept their energy within 0.05 eV. The other four differed by 0.3 to 0.5 eV (20 to 35% of r²SCAN's mean gap), two each way, so a search can miss a lower form. In cells four times as large, relaxed again in r²SCAN at the lower cutoff and with no new search, 55 formation energies moved by 0.13 eV, and 39 levels by 0.12 (root mean squares; both about 9% of that gap). Those of charged added O, of two holes and of two trapped electrons moved by up to 0.5. At the same structures, 16 r²SCAN levels differed in VASP by 0.04 eV, and 47 formation energies by 0.08 (root mean squares; 3 and 6% of that gap).", "lab_check": "No energy or level of this defect in an amorphous film was compared with a measurement, so those and their trends with composition are unchecked.", "cell": {"atoms": "In12 Ga60 O108", "side_Å": 12.98, "film's_density_g/cm³": 5.5}, "site": "cell 8, site 178, an O that was chosen beside its cell's widest void", "cell's_gap_eV": {"r²SCAN": 1.92, "HSE06": 3.04, "DD-PBE0": 4.22, "HISS": 4.04, "HSE06, relaxed": 3.08}, "charges": [{"charge": "0", "starting_structures": "27", "it_is": "an N₂ molecule", "bonds": ["N–N at 1.095 Å"], "its_anions": [{"atom": "N", "its_metals_(and_how_many_O_each_has)": "none", "Bader_charge_e": -0.06}, {"atom": "N", "its_metals_(and_how_many_O_each_has)": "none", "Bader_charge_e": -0.04}], "from_the_chosen_site_Å": 2.56, "film's_change": {"furthest_move": "O by 0.51 Å", "move_over_0.5_Å": "1 O", "bonds_broken": "1 Ga–O", "bonds_made": "2 In–O"}, "its_own_atoms'_wavenumbers_cm⁻¹": [2372, 260, 244, 211, 190, 119], "formation_energy_eV": {"r²SCAN": 1.14, "HSE06": 1.54, "DD-PBE0": 1.5, "HISS": 1.42, "HSE06, relaxed": 1.54}, "to_add_for_a_free_energy_eV": {"against": "1 bar of N₂", "100 °C": 0.61}}], "note_on_the_runs": "A run of rough relaxations has up to four, with the time of all and the steps of the longest.", "run_times": ["rough r²SCAN relaxations of a search, in our DFT code, 8 runs (180 to 182 atoms): 73 to 2,278 s each on 4 vCPUs (AMD EPYC, Intel Xeon).", "relaxations with a learned potential, and not DFT (182 atoms): 4 s on one shared H100.", "r²SCAN relaxation and single point, in our DFT code, 3 runs (180 to 182 atoms): 433 to 702 s each on 8 vCPUs (Intel Xeon).", "single points in HSE06, DD-PBE0, HISS, with the search for lower states, in our DFT code, 2 runs (180 to 182 atoms): 40 to 41 s each on one H100.", "HSE06 relaxation and single point, in our DFT code, 2 runs (180 to 182 atoms): 24 to 28 s each on one H100.", "r²SCAN force constants by finite differences, in our DFT code, 2 runs (180 to 182 atoms): 386 to 405 s each on 8 vCPUs (AMD EPYC, Intel Xeon).", "the molecule N₂ in each method, with its modes, in our DFT code (2 atoms): 297 s on 8 vCPUs (AMD EPYC).", "rough r²SCAN relaxations of a search, in our DFT code (180 atoms): 34 s on 8 vCPUs (AMD EPYC).", "single points in r²SCAN, HSE06, DD-PBE0, HISS, with the search for lower states, in our DFT code (180 atoms): 133 s on one H100.", "single points in HSE06, with the search for lower states, in our DFT code (180 atoms): 40 s on one H100."]}